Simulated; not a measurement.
{"formula": "Hf4Pd15In", "space_group": "P4/mmm", "property": "Bader charges", "method": {"name": "r²SCAN, with Bader's analysis of the density", "program": "our DFT code", "known_error": "In our tests on over 100 crystals, our DFT code's and VASP's mean charges of an element differed by 0.01 e in the median, and by about 0.3 e at most, in perchlorates, where our DFT code's match a calculation with all the electrons."}, "notes": ["Sites are numbered by element in the order of the structure's list, and are given only where an element's atoms differ by 0.05 e or more.", "A Bader charge is not an oxidation state: in a salt it's usually smaller, and in an alloy it also counts how the atoms share the space.", "Our own script averages the atoms' charges, and gives any maximum of the density on a bond between two like atoms of a non-metal or metalloid to those atoms.", "Electrons between the atoms, as in an electride, count as an atom's unless the density has a maximum there.", "The values leave out spin–orbit coupling."], "values": {"mean_charges_e": {"Hf": 1.84, "Pd": -0.55, "In": 0.81}, "charges_of_unlike_sites_e": {"Pd1": -0.34, "Pd2": -0.6, "Pd3": -0.58, "Pd4": -0.6, "Pd5": -0.47, "Pd6": -0.6}, "mean_basin_volumes_Å3": {"Hf": 12.4, "Pd": 16.8, "In": 14.9}}, "structure": {"cell": {"a": 3.982, "c": 19.944}, "sites": [["Hf", "2g", 0, 0, 0.1976], ["Hf", "2g", 0, 0, 0.3994], ["Pd", "1c", 0.5, 0.5, 0], ["Pd", "2e", 0, 0.5, 0.5], ["Pd", "2h", 0.5, 0.5, 0.2022], ["Pd", "2h", 0.5, 0.5, 0.401], ["Pd", "4i", 0, 0.5, 0.1031], ["Pd", "4i", 0, 0.5, 0.3015], ["In", "1a", 0, 0, 0]], "relaxed_in": "r²SCAN", "starting_structure": "a guess, made by putting other elements into another crystal's structure, and relaxing or resizing it with learned potentials"}, "ground_state": {"method": "r²SCAN", "program": "our DFT code", "energy_above_hull_meV_per_atom": 0, "magnetic_order": "none"}, "run_times": {"this_property": ["Our DFT code, r²SCAN single point with Bader charges (20 atoms, 676 k-points): 60 s on 16 vCPUs (Intel Xeon)."]}}